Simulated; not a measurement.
{"material": "C2/c ZrMo₂O₈(001) on R-3m Ba₂NF(10-14)", "family": "junctions of semiconductors and insulators", "design": {"substrate": "Ba2NF", "film": "ZrMo2O8", "fit": 1}, "method": "One abrupt interface between two stoichiometric slabs in vacuum, at 0 K, with the film strained to the substrate. Indices are on the axes of each space group's standard setting. Each crystal was relaxed beforehand in r²SCAN+rVV10 in VASP. The learned potential PET-MAD ranked its faces and endings, and with D3 chose the arrangement, and but for magnetic metals and some other magnets set the film's thinning and inner displacements and each slab's far face, which DFT holds as they are. r²SCAN+rVV10 in our DFT code (PAW, 480 eV, dipole correction) relaxed up to 6 Å on each side of the interface, and the same atoms of each slab alone, for up to three pairs of endings. The values are those of the pair with the highest work of separation less the cost of its two cuts, which is the potential's less what the bare slabs gain in DFT. Band edges are those of the unstrained bulk crystals in HSE06, plus any spin–orbit shift from r²SCAN in VASP, lined up by the atoms' potentials in each slab's middle, and followed to the interface along any field there.", "check_against_measurements": {"summary": "The valence offsets were compared with published measurements on 103 pairs, whatever face was measured, and the conduction offsets on 40, many of them derived from measured gaps. They were 0.91 and 0.93 eV off (root mean square). Half of the valence offsets were within 0.38 eV, but 19 missed by over 1 eV, and the worst by 3.9 eV. Sorted afterwards, those with a face that is said to be made neutral by a partly filled plane, or with a warning of a field, did no better than predicting no change, and those with a gap of over 6 eV were about 1.2 eV off. The work and the dipole are unchecked. About a fifth of the library was added after this comparison: most of its magnets, ordered alloys and semimetals, every crystal of over 24 atoms, and those with Pr, Nd or a noble gas.", "properties": {"valence offset": {"bar": "missed, with a mean error in a change of 0.92 eV, against a bar of 0.35 and 1.76 for predicting no change", "least_change_taken_as_resolved": "0.95 eV"}, "conduction offset": {"bar": "missed, with a mean error in a change of 0.70 eV, against a bar of 0.35 and 1.42 for predicting no change", "least_change_taken_as_resolved": "0.95 eV"}}}, "known_limit": "Our DFT code often warns that a k-mesh, which is shifted off Γ, lacks the crystal's symmetry. For 107 bulk crystals with that warning, the HSE06 gaps were within 0.1 eV of VASP's. Its effect on the slabs is untested.", "warnings": ["Nothing tests how far the two crystals would react in time, or whether this interface could be grown. Other faces, endings or oxygen contents can give very different values."], "caution": "Some of these results are doubtful; see the notes after them.", "substrate": {"formula": "Ba2NF", "space_group": "R-3m", "lattice_lengths_A": [3.977, 3.977, 19.709], "face": "(10-14)", "cells_in_the_ending": 1, "outer_planes_before_relaxing": "Ba₂NF, Ba₂NF at 2.9 Å", "on_the_relaxed_bare_face": "each element's outermost atom lies at a depth of 0.0 Å for Ba, 0.2 Å for F and 0.3 Å for N", "hse06_gap_eV": 1.84, "r2scan_rvv10_gap_without_spin_orbit_coupling_eV": 1.1, "spin_orbit_coupling_included": true, "bare_ionisation_energy_eV": 2.84, "bare_electron_affinity_eV": 1.0}, "film": {"formula": "ZrMo2O8", "space_group": "C2/c", "lattice_lengths_A": [11.479, 7.852, 7.46], "face": "(001)", "cells_in_the_ending": 1, "outer_planes_before_relaxing": "O₂, O₂ at 0.8 Å, ZrMo₂ at 1.2 Å, O₂ at 1.6 Å", "on_the_relaxed_bare_face": "each element's outermost atom lies at a depth of 0.0 Å for O, 1.4 Å for Mo and 1.5 Å for Zr", "note": "The lattice lengths are the unstrained crystal's, and the bare levels the strained film's.", "hse06_gap_eV": 4.33, "r2scan_rvv10_gap_without_spin_orbit_coupling_eV": 3.3, "spin_orbit_coupling_included": true, "bare_ionisation_energy_eV": 9.4, "bare_electron_affinity_eV": 5.07}, "fit": "2 cells of ZrMo₂O₈(001) on 3 of Ba₂NF(10-14), with [010] along [20-2-1], in 95.6 Å² and 228 atoms; the film is strained by +3.9% and +2.1% in the plane and −2.3% along its normal", "values": {"valence_offset_eV": -3.28, "conduction_offset_eV": -0.79, "work_of_separation_J_per_m2": 1.73, "shortest_distance_across_A": 1.77, "interface_dipole_eV": 3.28, "alignment": "staggered (type II), with the lower conduction edge in ZrMo₂O₈ and the higher valence edge in Ba₂NF"}, "standard_errors": {}, "definitions": {"valence_offset_eV": "The film's valence edge less the substrate's.", "conduction_offset_eV": "The film's conduction edge less the substrate's.", "work_of_separation_J_per_m2": "The energy to part the interface into two relaxed slabs, with the film still strained.", "shortest_distance_across_A": "The shortest distance between an atom of the substrate and one of the film.", "interface_dipole_eV": "How far joining raises the film's levels against the substrate's, from where a common vacuum level puts them."}, "search": ["the learned potential PET-MAD, with D3's dispersion, relaxed 32 placings, and has a work of separation of 1.78 J/m² for this one", "Ba₂NF ends, before relaxing and in one cell of its face, in Ba₂NF, Ba₂NF at 2.9 Å", "ZrMo₂O₈ ends, before relaxing and in one cell of its face, in O₂, O₂ at 0.8 Å, ZrMo₂ at 1.2 Å, O₂ at 1.6 Å"], "other_endings": [], "bonding": "shortest distance across 1.77 Å (Mo–N, the film's atom first); contacts within 1.17 times their covalent radii and 0.7 Å of both atoms' shortest: Mo–N 1.0 per nm² at 1.77 Å, Zr–N 1.0 per nm² at 1.96 Å, O–Ba 17.8 per nm² at 2.60–3.11 Å", "structure": {"cell_A": [[0.0, 8.015, 0.0], [-11.93, 0.0, 0.0], [0.0, 0.0, 53.76]], "symbols": "Ba N F Ba Ba N F Ba Ba N F Ba Ba N F Ba Ba N F Ba Ba N F Ba Ba N F Ba Ba N F Ba Ba N F Ba Ba N F Ba Ba N F Ba Ba N F Ba Ba N F Ba Ba N F Ba Ba N F Ba Ba N F Ba Ba N F Ba Ba N F Ba Ba N F Ba Ba N F Ba Ba N F Ba Ba N F Ba Ba N F Ba Ba N F Ba O O O O Mo Zr Mo O O O O O O O O Mo Zr Mo O O O O O O O O Mo Zr Mo O O O O O O O O Mo Zr Mo O O O O O O O O Mo Zr Mo O O O O O O O O Mo Zr Mo O O O O O O O O Mo Zr Mo O O O O O O O O Mo Zr Mo O O O O O O O O Mo Zr Mo O O O O O O O O Mo Zr Mo O O O O O O O O Mo Zr Mo O O O O O O O O Mo Zr Mo O O O O", "substrate_atoms": 96, "positions_from_the_learned_potential_A": [[-7.95, 0.51, 6.94], [-5.96, 2.2, 7.29], [-5.95, 6.34, 7.13], [-3.98, 4.15, 7.16], [-5.97, 2.36, 9.83], [-3.98, 4.27, 9.85], [-3.97, 0.23, 9.73], [-5.97, 6.12, 9.95], [-7.95, 4.28, 12.65], [-5.97, 6.17, 12.73], [-5.97, 2.16, 12.73], [-3.98, 0.04, 12.81], [-5.97, 6.25, 15.47], [-3.98, 0.12, 15.55], [-3.98, 4.13, 15.55], [-5.97, 2.01, 15.63], [-7.95, 0.21, 18.3], [-5.97, 2.1, 18.38], [-5.97, 6.1, 18.38], [-3.98, 3.98, 18.46], [-5.97, 2.18, 21.12], [-3.98, 4.07, 21.2], [-3.98, 0.06, 21.2], [-5.97, 5.96, 21.28], [-7.91, 4.09, 23.96], [-6.11, 5.93, 23.75], [-5.98, 1.97, 24.06], [-4.01, 7.82, 24.11], [-5.96, 5.79, 27.81], [-8.14, 7.75, 27.61], [-7.96, 4.09, 26.57], [-5.57, 1.6, 26.83], [-3.97, 0.51, 6.94], [-1.98, 2.2, 7.29], [-1.98, 6.34, 7.13], [-0.01, 4.15, 7.16], [-1.99, 2.36, 9.83], [-0.0, 4.27, 9.85], [-11.93, 0.23, 9.73], [-1.99, 6.12, 9.95], [-3.98, 4.28, 12.65], [-1.99, 6.17, 12.73], [-1.99, 2.16, 12.73], [-0.0, 0.04, 12.81], [-1.99, 6.25, 15.47], [-0.0, 0.12, 15.55], [-0.0, 4.13, 15.55], [-1.99, 2.01, 15.63], [-3.98, 0.21, 18.3], [-1.99, 2.1, 18.38], [-1.99, 6.1, 18.38], [-0.0, 3.98, 18.46], [-1.99, 2.18, 21.12], [-0.0, 4.07, 21.2], [-0.0, 0.06, 21.2], [-1.99, 5.96, 21.28], [-3.97, 4.24, 24.04], [-1.85, 6.11, 24.03], [-1.97, 1.96, 23.82], [-0.02, 7.95, 24.24], [-2.17, 6.43, 27.02], [-4.39, 7.45, 26.53], [-3.61, 3.25, 26.43], [-1.71, 2.43, 28.13], [-11.93, 0.51, 6.94], [-9.94, 2.2, 7.29], [-9.93, 6.34, 7.13], [-7.96, 4.15, 7.16], [-9.95, 2.36, 9.83], [-7.95, 4.27, 9.85], [-7.95, 0.23, 9.73], [-9.94, 6.12, 9.95], [-11.93, 4.28, 12.65], [-9.94, 6.17, 12.73], [-9.94, 2.16, 12.73], [-7.95, 0.04, 12.81], [-9.94, 6.25, 15.47], [-7.95, 0.12, 15.55], [-7.95, 4.13, 15.55], [-9.94, 2.01, 15.63], [-11.93, 0.21, 18.3], [-9.94, 2.1, 18.38], [-9.94, 6.1, 18.38], [-7.95, 3.98, 18.46], [-9.94, 2.18, 21.12], [-7.95, 4.07, 21.2], [-7.95, 0.06, 21.2], [-9.94, 5.96, 21.28], [-0.06, 4.18, 23.98], [-9.99, 6.19, 24.09], [-9.83, 1.92, 24.58], [-7.89, 7.71, 24.34], [-10.05, 5.92, 26.98], [-11.86, 0.01, 27.79], [-11.78, 3.67, 26.6], [-9.85, 2.1, 27.36], [-2.71, 4.45, 46.82], [-6.33, 3.72, 46.49], [-6.64, 6.39, 45.79], [-3.07, 1.17, 45.95], [-1.96, 4.73, 45.33], [-10.72, 6.49, 45.36], [-7.31, 4.87, 45.47], [-6.09, 1.03, 45.56], [-2.47, 6.27, 44.83], [-8.99, 7.48, 44.35], [-5.83, 3.87, 44.2], [-7.66, 5.19, 43.51], [-4.53, 1.64, 43.44], [-4.6, 6.9, 42.91], [-7.0, 0.16, 42.79], [-6.09, 4.3, 42.34], [-8.65, 6.7, 42.38], [-5.27, 0.31, 42.35], [-4.34, 4.16, 42.09], [-0.7, 6.86, 41.71], [-6.85, 5.69, 41.3], [-3.77, 1.27, 41.23], [-5.52, 7.93, 40.45], [-8.41, 7.53, 40.37], [-2.68, 6.31, 39.87], [-4.97, 4.99, 39.53], [-4.01, 0.83, 39.33], [-6.58, 6.46, 39.29], [-3.23, 4.83, 39.26], [-8.23, 5.01, 39.05], [-10.58, 6.31, 38.76], [-4.78, 7.53, 38.22], [-7.66, 7.94, 38.14], [-3.46, 5.28, 37.36], [-6.34, 5.68, 37.29], [-0.55, 6.9, 36.76], [-2.89, 0.19, 36.46], [-7.9, 0.37, 36.25], [-4.54, 6.76, 36.21], [-7.11, 4.36, 36.18], [-6.15, 0.2, 35.97], [-8.46, 6.91, 35.65], [-2.71, 5.69, 35.13], [-5.6, 5.28, 35.06], [-1.39, 7.93, 34.28], [-4.27, 7.53, 34.21], [-10.34, 6.28, 33.84], [-6.73, 1.14, 33.47], [-6.0, 4.98, 33.21], [-2.44, 6.52, 33.22], [-5.0, 0.94, 33.27], [-4.29, 5.09, 32.53], [-6.71, 6.43, 32.77], [-6.82, 3.72, 32.06], [-3.3, 0.16, 32.1], [-5.25, 1.17, 31.37], [-2.25, 5.76, 31.24], [-7.01, 7.02, 29.99], [-5.22, 4.27, 30.01], [-3.69, 0.35, 30.27], [-11.84, 7.41, 29.69], [-3.4, 4.59, 30.47], [-1.99, 0.29, 29.66], [-4.32, 6.82, 29.81], [-4.42, 1.6, 29.15], [-2.84, 4.7, 28.79], [-8.68, 0.44, 46.82], [-0.37, 7.72, 46.49], [-0.67, 2.38, 45.79], [-9.04, 5.18, 45.95], [-7.92, 0.72, 45.33], [-4.76, 2.48, 45.36], [-1.34, 0.86, 45.47], [-0.13, 5.04, 45.56], [-8.43, 2.26, 44.83], [-3.03, 3.47, 44.35], [-11.8, 7.88, 44.2], [-1.69, 1.18, 43.51], [-10.5, 5.65, 43.44], [-10.56, 2.89, 42.91], [-1.04, 4.17, 42.79], [-0.12, 0.29, 42.34], [-2.69, 2.69, 42.38], [-11.24, 4.32, 42.35], [-10.3, 0.15, 42.09], [-6.67, 2.85, 41.71], [-0.88, 1.68, 41.3], [-9.73, 5.28, 41.23], [-11.49, 3.93, 40.45], [-2.45, 3.52, 40.37], [-8.65, 2.3, 39.87], [-10.94, 0.99, 39.53], [-9.97, 4.84, 39.33], [-0.61, 2.45, 39.29], [-9.19, 0.83, 39.26], [-2.27, 1.0, 39.05], [-4.61, 2.3, 38.76], [-10.75, 3.52, 38.22], [-1.7, 3.93, 38.14], [-9.42, 1.27, 37.36], [-0.38, 1.68, 37.29], [-6.51, 2.89, 36.76], [-8.85, 4.2, 36.46], [-1.93, 4.38, 36.25], [-10.51, 2.75, 36.21], [-1.15, 0.35, 36.18], [-0.18, 4.2, 35.97], [-2.49, 2.9, 35.65], [-8.67, 1.68, 35.13], [-11.56, 1.27, 35.06], [-7.35, 3.93, 34.28], [-10.24, 3.52, 34.21], [-4.38, 2.41, 33.81], [-0.84, 5.14, 33.43], [-11.81, 1.0, 33.14], [-8.49, 2.42, 33.07], [-11.02, 4.91, 33.18], [-10.06, 1.05, 32.82], [-0.44, 2.52, 32.62], [-0.49, 7.87, 31.88], [-9.76, 3.77, 31.83], [-11.18, 5.59, 31.36], [-8.0, 1.64, 31.14], [-2.85, 3.02, 30.89], [-9.84, 7.86, 29.87], [-10.54, 4.23, 30.14], [-6.35, 2.56, 30.42], [-8.11, 0.16, 29.36], [-9.11, 4.35, 29.13], [-11.33, 2.74, 29.63], [-11.6, 5.42, 29.03], [-7.3, 1.91, 28.75]], "relaxed_positions_A": [[-7.95, 0.51, 6.94], [-5.96, 2.2, 7.29], [-5.95, 6.34, 7.13], [-3.98, 4.15, 7.16], [-5.97, 2.36, 9.83], [-3.98, 4.27, 9.85], [-3.97, 0.23, 9.73], [-5.97, 6.12, 9.95], [-7.95, 4.28, 12.65], [-5.97, 6.17, 12.73], [-5.97, 2.16, 12.73], [-3.98, 0.04, 12.81], [-5.97, 6.25, 15.47], [-3.98, 0.12, 15.55], [-3.98, 4.13, 15.55], [-5.97, 2.01, 15.63], [-7.95, 0.21, 18.3], [-5.97, 2.1, 18.38], [-5.97, 6.1, 18.38], [-3.98, 3.98, 18.46], [-5.97, 2.18, 21.12], [-3.98, 4.07, 21.2], [-3.98, 0.06, 21.2], [-5.97, 5.96, 21.28], [-7.93, 4.05, 23.95], [-6.12, 5.92, 23.81], [-5.96, 1.98, 24.08], [-3.96, 7.88, 24.07], [-5.73, 5.79, 27.63], [-8.06, 7.67, 27.41], [-8.1, 3.89, 26.56], [-5.59, 1.67, 26.8], [-3.97, 0.51, 6.94], [-1.98, 2.2, 7.29], [-1.98, 6.34, 7.13], [-0.01, 4.15, 7.16], [-1.99, 2.36, 9.83], [-0.0, 4.27, 9.85], [-11.93, 0.23, 9.73], [-1.99, 6.12, 9.95], [-3.98, 4.28, 12.65], [-1.99, 6.17, 12.73], [-1.99, 2.16, 12.73], [0.0, 0.04, 12.81], [-1.99, 6.25, 15.47], [0.0, 0.12, 15.55], [0.0, 4.13, 15.55], [-1.99, 2.01, 15.63], [-3.98, 0.21, 18.3], [-1.99, 2.1, 18.38], [-1.99, 6.1, 18.38], [0.0, 3.98, 18.46], [-1.99, 2.18, 21.12], [0.0, 4.07, 21.2], [0.0, 0.06, 21.2], [-1.99, 5.96, 21.28], [-4.0, 4.24, 24.01], [-1.85, 6.14, 24.03], [-2.01, 2.0, 23.88], [0.03, 7.98, 24.08], [-2.04, 6.4, 26.88], [-4.27, 7.57, 26.56], [-3.86, 3.6, 26.57], [-1.83, 2.41, 28.05], [-11.93, 0.51, 6.94], [-9.94, 2.2, 7.29], [-9.93, 6.34, 7.13], [-7.96, 4.15, 7.16], [-9.95, 2.36, 9.83], [-7.95, 4.27, 9.85], [-7.95, 0.23, 9.73], [-9.94, 6.12, 9.95], [-11.93, 4.28, 12.65], [-9.94, 6.17, 12.73], [-9.94, 2.16, 12.73], [-7.95, 0.04, 12.81], [-9.94, 6.25, 15.47], [-7.95, 0.12, 15.55], [-7.95, 4.13, 15.55], [-9.94, 2.01, 15.63], [-11.93, 0.21, 18.3], [-9.94, 2.1, 18.38], [-9.94, 6.1, 18.38], [-7.95, 3.98, 18.46], [-9.94, 2.18, 21.12], [-7.95, 4.07, 21.2], [-7.95, 0.06, 21.2], [-9.94, 5.96, 21.28], [-0.07, 4.15, 23.97], [-10.0, 6.17, 24.17], [-9.93, 1.92, 24.64], [-7.84, 7.72, 24.32], [-10.01, 5.82, 26.89], [-11.91, 0.09, 27.78], [-11.86, 3.69, 26.63], [-9.97, 2.04, 27.36], [-2.72, 4.57, 46.85], [-6.34, 3.83, 46.51], [-6.64, 6.51, 45.81], [-3.08, 1.29, 45.97], [-1.96, 4.84, 45.35], [-10.73, 6.61, 45.38], [-7.31, 4.98, 45.5], [-6.1, 1.15, 45.58], [-2.47, 6.39, 44.85], [-9.0, 7.6, 44.37], [-5.84, 3.99, 44.22], [-7.66, 5.31, 43.54], [-4.54, 1.76, 43.47], [-4.6, 7.02, 42.94], [-7.01, 0.28, 42.82], [-6.09, 4.42, 42.37], [-8.66, 6.82, 42.4], [-5.28, 0.43, 42.37], [-4.35, 4.28, 42.11], [-0.71, 6.98, 41.73], [-6.85, 5.81, 41.32], [-3.78, 1.39, 41.25], [-5.53, 8.05, 40.47], [-8.42, 7.65, 40.4], [-2.69, 6.43, 39.89], [-4.98, 5.11, 39.55], [-4.01, 0.95, 39.35], [-6.58, 6.57, 39.32], [-3.23, 4.95, 39.29], [-8.24, 5.13, 39.07], [-10.58, 6.43, 38.78], [-4.79, 7.65, 38.24], [-7.67, 8.06, 38.17], [-3.46, 5.4, 37.39], [-6.35, 5.8, 37.31], [-0.55, 7.02, 36.79], [-2.9, 0.31, 36.49], [-7.9, 0.49, 36.27], [-4.55, 6.88, 36.24], [-7.12, 4.48, 36.2], [-6.15, 0.31, 36.0], [-8.46, 7.03, 35.67], [-2.71, 5.81, 35.16], [-5.6, 5.39, 35.09], [-1.39, 8.05, 34.31], [-4.28, 7.65, 34.23], [-10.24, 6.39, 33.77], [-6.66, 1.34, 33.53], [-6.02, 5.15, 33.2], [-2.44, 6.6, 33.2], [-4.95, 1.05, 33.25], [-4.29, 5.24, 32.61], [-6.7, 6.63, 32.8], [-6.83, 3.94, 32.03], [-3.3, 0.23, 32.11], [-5.27, 1.23, 31.35], [-2.24, 5.81, 31.29], [-6.97, 6.93, 29.81], [-5.16, 4.29, 30.01], [-3.67, 0.4, 30.25], [-11.82, 7.5, 29.64], [-3.37, 4.64, 30.44], [-1.96, 0.33, 29.7], [-4.29, 6.87, 29.81], [-4.37, 1.63, 29.12], [-2.75, 4.78, 28.8], [-8.69, 0.56, 46.85], [-0.38, 7.84, 46.51], [-0.68, 2.5, 45.81], [-9.04, 5.3, 45.97], [-7.93, 0.84, 45.35], [-4.76, 2.6, 45.38], [-1.35, 0.98, 45.5], [-0.13, 5.16, 45.58], [-8.44, 2.38, 44.85], [-3.04, 3.59, 44.37], [-11.8, 8.0, 44.22], [-1.7, 1.3, 43.54], [-10.5, 5.77, 43.47], [-10.57, 3.01, 42.94], [-1.04, 4.28, 42.82], [-0.13, 0.41, 42.37], [-2.69, 2.81, 42.4], [-11.24, 4.44, 42.37], [-10.31, 0.27, 42.11], [-6.67, 2.97, 41.73], [-0.89, 1.8, 41.32], [-9.74, 5.39, 41.25], [-11.5, 4.05, 40.47], [-2.45, 3.64, 40.4], [-8.66, 2.42, 39.89], [-10.95, 1.11, 39.55], [-9.98, 4.96, 39.35], [-0.62, 2.57, 39.32], [-9.2, 0.95, 39.29], [-2.27, 1.12, 39.07], [-4.62, 2.42, 38.78], [-10.75, 3.64, 38.24], [-1.7, 4.05, 38.17], [-9.43, 1.39, 37.39], [-0.39, 1.8, 37.31], [-6.52, 3.01, 36.79], [-8.86, 4.32, 36.49], [-1.94, 4.49, 36.27], [-10.51, 2.87, 36.24], [-1.15, 0.47, 36.2], [-0.19, 4.32, 36.0], [-2.5, 3.02, 35.67], [-8.68, 1.8, 35.16], [-11.57, 1.39, 35.09], [-7.36, 4.05, 34.31], [-10.24, 3.64, 34.23], [-4.27, 2.51, 33.72], [-0.79, 5.3, 33.49], [-11.84, 1.09, 33.15], [-8.5, 2.54, 33.09], [-10.99, 5.02, 33.16], [-10.09, 1.17, 32.85], [-0.48, 2.61, 32.64], [-0.49, 7.93, 31.91], [-9.82, 3.84, 31.84], [-11.19, 5.67, 31.35], [-7.99, 1.8, 31.28], [-2.81, 3.06, 30.86], [-9.79, 7.99, 29.67], [-10.62, 4.27, 30.12], [-6.4, 2.64, 30.45], [-8.04, 0.09, 29.12], [-9.18, 4.28, 29.13], [-11.49, 2.81, 29.64], [-11.57, 5.51, 29.01], [-7.27, 1.83, 28.79]], "largest_force_eV_per_A": 0.054}, "notes_on_the_results": {"warnings": ["The joined cell has rearranged, moving an atom of Ba in Ba₂NF by 1.3 Å and an atom of O in ZrMo₂O₈ by 1.6 Å, and another search could end elsewhere.", "Alone, the slab of ZrMo₂O₈ has rearranged, moving an atom of O by 1.2 Å. Its bare levels are that slab's, and the work is measured against it."]}, "run_times": ["structure search with the learned potential PET-MAD and D3 (228 atoms): 1,039 s on 16 vCPUs (AMD EPYC).", "r²SCAN+rVV10 potentials and edges of a bulk crystal in our DFT code, 2 runs (4 to 22 atoms): 5 to 9 s each on 16 vCPUs (AMD EPYC).", "HSE06 band edges of a bulk crystal in our DFT code (4 atoms): 5 s on 16 vCPUs (AMD EPYC).", "HSE06 band edges of a bulk crystal in our DFT code (22 atoms): 20 s on 60 vCPUs (AMD EPYC).", "r²SCAN+rVV10 relaxation of a slab in our DFT code, 3 runs (96 to 228 atoms): 68 to 2,056 s each on 16 vCPUs (AMD EPYC, Intel Xeon).", "r²SCAN+rVV10 single point of a slab in our DFT code, 3 runs (96 to 228 atoms): 34 to 460 s each on 16 vCPUs (AMD EPYC)."]}